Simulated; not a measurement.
{"property": "nucleation of a metal on a surface: a small cluster, flat against heaped", "metal": "Ti", "atoms": 6, "substrate": "α-cristobalite SiO₂(101) with 4.9 F per nm²", "series": ["Ti clusters on α-cristobalite SiO₂(101) with 4.9 F per nm², by the number of atoms", "Clusters of 6 atoms on α-cristobalite SiO₂(101) with 4.9 F per nm², by the metal", "Clusters of 6 Ti atoms, by the substrate"], "slab": "The slab was cut from the bulk crystal, with two sheets of tetrahedra. Its lowest layers are held at the bulk's places, and their cut bonds are capped with H. Its top was annealed with the learned potential PET-MAD-S 1.6, and r²SCAN+rVV10 then chose among several forms. Its cell has 104 atoms.", "method": "Plane-wave PAW DFT, with a dipole correction, a 2×2 k-mesh and 0.03 eV of Gaussian smearing, from which the energies are extrapolated to none. r²SCAN+rVV10 (cutoff 570 eV) chose the structures. PBEsol (510 eV) and rev-vdW-DF2 (510 eV) relaxed those again wherever they give a value, with no wider search. All are on r²SCAN+rVV10's lattice. HSE06+D3(BJ) (510 eV) gives single points on r²SCAN+rVV10's structures. In the DFT code each final energy had a search for lower electronic states with collinear spins, which doesn't try every magnetic order. There is no spin–orbit, zero-point or thermal term, and no vibrations were calculated. The free atom is in each method's lowest state, which needn't be the real atom's.", "search": "The learned potentials PET-MAD-S v1.6.0 and PET-OMat-S v1.0.0 (with D3) and a third one relaxed 530 random, grown and altered starts, and any that split or came within 4.3 Å of its periodic image was dropped. r²SCAN+rVV10 at 450 eV on a 1×1 k-mesh shifted off Γ began to relax 17 of their low structures, and went on with 3, of which 3 had the full settings. A potential also chose some of the relaxations' steps, but every structure here ends on DFT's own forces (at most 0.06 eV/Å, or 0.08 in the other relaxed methods).", "definitions": "A cluster is heaped if an atom sits on top of others, or stands over 1.2 Å above one and clearly further from the slab, so an upright one counts. Any other is called flat, and can be tilted, puckered or even three-dimensional. Either may be a saddle. One under which a bond of the slab has parted counts apart, as reacted. Reactions, alloying and defects weren't searched for. But for their difference, the energies are of the lower of flat and heaped, and a positive binding is a gain.", "known_errors": "This method missed our own marks against measurements. In r²SCAN+rVV10, dimers' binding on metals had a median error of 47% (0.09 eV; always guessing the measured median gives 34%), too strong in 6 of 14, with the right sign in 10 of 11 changes over 0.1 eV. Lone atoms' binding, nearly all on metals, had a median error of 26% (0.53 eV; always guessing the measured median gives 15%), too strong in 21 of 26, with the right sign in 48 of 62 changes over 0.1 eV. Whether the flat cluster of six is the lower gave the observed wetting in 50 of 59 pairs, and wrongly said 'wets' in 9 and 'does not wet' in 0, while guessing that metals alone are wetted gets 50. No nitride, silica or passivated face was among these. A search of twice the effort from another seed, on 25 random pairs of this sort, ended over 0.1 eV lower for 8 of 129 structures and as much higher for 1 (by at most 1.2 eV, or 11% of that one's binding against free atoms). It found 6 forms that the first hadn't, and missed 3. With a denser mesh (and a metal one layer thicker) or a wider sheet, the binding per atom of 12 clusters of four against free atoms moved by at most 0.09 eV (2%). Heaped less flat moved by at most 0.11 eV (10% of its mean size), but for one case whose new search missed the lowest heap, by 2.0 eV.", "doubts": ["Some of these results are doubtful; see the notes after them."], "note": "Its flat form's atoms differ in height by 2.1 Å, so that form isn't a level layer.", "energies_eV": {"heaped less flat, for the whole cluster (positive if flat is lower)": {"r²SCAN+rVV10": -2.11, "PBEsol": -2.64, "HSE06+D3(BJ)": -1.56}, "binding per atom, against lone adatoms": {"r²SCAN+rVV10": 2.65, "PBEsol": 3.58, "rev-vdW-DF2": 3.17, "HSE06+D3(BJ)": 2.22}, "binding of the last atom, against a lone adatom": {"r²SCAN+rVV10": 3.78, "PBEsol": 4.77}, "energy per atom over the bulk metal": {"r²SCAN+rVV10": 1.98, "PBEsol": 2.01, "rev-vdW-DF2": 1.94}, "binding per atom, against free atoms": {"r²SCAN+rVV10": 2.9, "PBEsol": 3.82, "rev-vdW-DF2": 3.45, "HSE06+D3(BJ)": 2.59}, "binding against two clusters, of 4 and 2 atoms": {"r²SCAN+rVV10": 3.46, "PBEsol": 3.75, "HSE06+D3(BJ)": 3.37}, "binding against two clusters, of 3 and 3 atoms": {"r²SCAN+rVV10": 4.34, "PBEsol": 4.78, "rev-vdW-DF2": 4.21}}, "agreement_on_the_sign": {"heaped less flat, for the whole cluster (positive if flat is lower)": "all 3 methods agree", "binding per atom, against lone adatoms": "all 4 methods agree"}, "changes_of_form": ["In rev-vdW-DF2 the flat cluster became heaped."], "reacted_over_the_lowest_intact_in_r²SCAN+rVV10_eV": -2.02, "structures_in_r²SCAN+rVV10": {"surface_cell_ang": [[12.86, 0.0], [-2.05, 12.69]], "flat": {"shape": "three-dimensional", "raised_atoms": 0, "distances_between_neighbours_ang": [2.42, 2.52, 2.56, 2.57, 2.59, 2.64, 2.79, 2.91, 3.3], "each_atom's_nearest_in_the_slab_ang": ["O 2.02", "F 2.25", "F 2.11", "O 2.19, O 2.21, O 2.30, O 2.46", "F 2.21, Si 2.50", "O 2.50, F 2.55"], "heights_over_the_clean_slab's_highest_atom_but_H_ang": [0.47, 1.35, 0.95, -0.79, 1.33, 0.51], "largest_move_of_a_slab_atom_but_H_ang": 1.54, "bader_charge_e": 3.14, "atoms'_Hirshfeld_moments_muB": [0.3, 1.9, -1.6, 1.4, 2.0, 1.7], "moment_of_the_cell_muB": 6.0, "highest_filled_and_lowest_empty_level_on_the_mesh_from_the_vacuum_eV": [-3.33, -2.7], "binding_within_the_cluster_lifted_off_and_frozen_eV": 10.0, "binding_of_that_frozen_cluster_to_the_slab_eV": 5.29, "distance_to_its_periodic_image_ang": 7.9, "atoms_from_its_middle_ang": ["Ti -0.01 0.05 -0.17", "Ti 2.24 -0.09 0.71", "Ti 0.30 2.55 0.31", "Ti -1.69 1.65 -1.43", "Ti -1.58 -1.73 0.70", "Ti 0.74 -2.43 -0.12"], "nearest_slab_atoms_ang": ["O -0.25 0.15 -2.17", "F 1.50 3.64 -1.04", "O -1.43 2.95 -3.18", "F -2.82 -2.25 -1.06", "F 3.69 0.46 -0.92", "O -2.72 -0.11 -2.49", "O -3.73 2.91 -2.01", "Si -1.59 -1.22 -1.75", "O 1.00 -3.28 -2.47", "F 1.97 -4.61 -0.61", "Si 0.18 3.28 -2.23", "Si -2.84 3.72 -3.15", "Si 2.30 -4.21 -2.13", "Si 0.87 0.65 -3.23", "O 1.13 2.22 -3.12"]}, "heaped": {"shape": "three-dimensional", "raised_atoms": 2, "distances_between_neighbours_ang": [2.39, 2.5, 2.56, 2.62, 2.63, 2.64, 2.64, 2.65, 2.72, 2.73, 2.91, 3.32, 3.37], "each_atom's_nearest_in_the_slab_ang": ["F 2.14", "Si 4.53", "F 2.03", "O 2.23, O 2.23, O 2.31, O 2.40", "F 3.67", "O 2.09"], "heights_over_the_clean_slab's_highest_atom_but_H_ang": [1.32, 3.11, 0.93, -0.83, 1.84, 0.65], "largest_move_of_a_slab_atom_but_H_ang": 1.41, "bader_charge_e": 2.79, "atoms'_Hirshfeld_moments_muB": [1.1, 1.3, 1.6, -1.2, 1.0, 0.2], "moment_of_the_cell_muB": 4.0, "highest_filled_and_lowest_empty_level_on_the_mesh_from_the_vacuum_eV": [-3.42, -2.73], "binding_within_the_cluster_lifted_off_and_frozen_eV": 13.27, "binding_of_that_frozen_cluster_to_the_slab_eV": 4.13, "distance_to_its_periodic_image_ang": 10.1, "atoms_from_its_middle_ang": ["Ti -1.11 -1.80 0.14", "Ti 0.40 -0.63 1.94", "Ti 1.21 1.80 -0.24", "Ti -0.54 0.66 -2.00", "Ti -1.04 0.79 0.67", "Ti 1.08 -0.81 -0.52"], "nearest_slab_atoms_ang": ["F 2.51 2.81 -1.43", "O 1.06 -0.89 -2.61", "F -1.80 -2.94 -1.53", "O -1.42 -1.04 -3.14", "O -0.25 2.01 -3.76", "O -2.51 1.89 -2.58", "Si -0.37 -2.12 -2.27", "Si 1.29 2.37 -2.79", "Si -1.66 2.77 -3.71", "Si 2.07 -0.30 -3.75", "O 2.31 1.27 -3.53"]}, "reacted": {"shape": "three-dimensional", "distances_between_neighbours_ang": [2.31, 2.4, 2.42, 2.61, 2.69, 2.69, 2.73, 2.74, 2.79, 2.84, 2.86, 2.91], "each_atom's_nearest_in_the_slab_ang": ["F 1.97, F 1.98", "O 2.47, O 2.51, O 2.62", "F 2.01", "F 2.01", "O 2.11", "O 2.21"], "heights_over_the_clean_slab's_highest_atom_but_H_ang": [2.25, -0.31, 0.77, 1.23, 0.57, 0.36], "slab_bonds_parted": {"F–Si": 2}, "largest_move_of_a_slab_atom_but_H_ang": 3.64, "bader_charge_e": 3.74, "atoms'_Hirshfeld_moments_muB": [-0.4, -0.4, 1.3, 1.6, 0.1, -0.3], "moment_of_the_cell_muB": 2.0, "highest_filled_and_lowest_empty_level_on_the_mesh_from_the_vacuum_eV": [-3.77, -3.11], "distance_to_its_periodic_image_ang": 8.7, "atoms_from_its_middle_ang": ["Ti -0.48 0.37 1.43", "Ti -0.96 0.14 -1.12", "Ti 0.22 2.51 -0.04", "Ti -1.34 -2.08 0.42", "Ti 0.92 -1.56 -0.24", "Ti 1.64 0.62 -0.45"], "nearest_slab_atoms_ang": ["F -0.65 2.30 1.75", "F -1.48 -1.16 2.20", "O 0.93 -1.96 -2.32", "O 1.76 0.61 -2.66", "O -1.66 -1.50 -2.83", "O -2.88 1.36 -2.20", "Si -0.69 -2.66 -1.99", "Si 0.84 2.11 -2.50", "O -0.59 1.58 -3.28", "F 4.49 -0.50 -1.36", "Si 1.69 -0.90 -3.29", "Si -2.04 2.27 -3.29"]}}, "states_in_HSE06+D3(BJ)": {"flat": {"moment_of_the_cell_muB": 6.0, "highest_filled_and_lowest_empty_level_on_the_mesh_from_the_vacuum_eV": [-3.64, -2.38]}, "heaped": {"moment_of_the_cell_muB": 4.0, "highest_filled_and_lowest_empty_level_on_the_mesh_from_the_vacuum_eV": [-3.73, -2.38]}, "clean slab": {"band_edges_from_the_vacuum_on_a_2x2_mesh_through_Gamma_eV": [-10.29, -2.06]}, "D3's_part_of_heaped_less_flat_which_can_jump_with_coordination_eV": 0.24}, "lone_adatom": {"binding_against_the_free_atom_eV": {"r²SCAN+rVV10": 0.25, "PBEsol": 0.23, "rev-vdW-DF2": 0.28, "HSE06+D3(BJ)": 0.37}, "in_r²SCAN+rVV10": {"each_atom's_nearest_in_the_slab_ang": ["O 2.73"], "heights_over_the_clean_slab's_highest_atom_but_H_ang": [0.97], "largest_move_of_a_slab_atom_but_H_ang": 0.1, "bader_charge_e": 0.18, "atoms'_Hirshfeld_moments_muB": [3.7], "moment_of_the_cell_muB": 4.0, "highest_filled_and_lowest_empty_level_on_the_mesh_from_the_vacuum_eV": [-3.04, -2.44]}}, "free_atom's_unpaired_electrons": {"r²SCAN+rVV10": 4.0, "PBEsol": 4.0, "rev-vdW-DF2": 3.5, "HSE06+D3(BJ)": 2.0}, "bulk_metal_cohesive_energy_eV": {"r²SCAN+rVV10": 4.88, "PBEsol": 5.82, "rev-vdW-DF2": 5.38}, "clean_slab_in_r²SCAN+rVV10": {"band_edges_from_the_vacuum_on_a_2x2_mesh_through_Gamma_eV": [-9.39, -2.32]}, "other_runs": "Those of the lone adatom, the clean slab and the other references are in this pair's record of two atoms, and each smaller cluster's in its own.", "notes_on_the_results": {"doubts": ["Under the flat cluster, a slab atom over 4.5 Å away moved by 0.4 Å, so its energy may include a change of the surface itself.", "An atom of the flat cluster lies 0.8 Å below the slab's highest atom but H, and so in the surface or a hollow of it.", "An atom of the heaped cluster lies 0.8 Å below the slab's highest atom but H, and so in the surface or a hollow of it.", "With 1, 2, 3, 4, 5 and 6 Ti a reacted structure lies lower in r²SCAN+rVV10, so the intact ones that the energies use are only metastable.", "The program questioned the state or energy of the flat cluster in PBEsol (unconfirmed_state), the flat cluster in HSE06+D3(BJ) (lost_charge_order) and the heaped cluster in HSE06+D3(BJ) (lost_charge_order, unconfirmed_state)."]}, "run_times": ["relaxations with a learned potential, and not DFT, 4 runs (110 atoms): 2 to 32 s each on one shared H100.", "search for a cluster's structures on the learned potential PET-MAD-S v1.6.0 (110 atoms): 1,628 s on 8 vCPUs (AMD EPYC).", "search for a cluster's structures on the learned potential PET-OMat-S v1.0.0 (110 atoms): 919 s on 8 vCPUs (AMD EPYC).", "r²SCAN+rVV10 points of a first look at a cluster, in the DFT code, 5 runs (110 atoms): 171 to 414 s each on 8 vCPUs (AMD EPYC, Intel Xeon).", "r²SCAN+rVV10 points of a first look at a cluster (first steps chosen on PET-MAD-S v1.6.0, corrected to them), in the DFT code, 7 runs (110 atoms): 263 to 1,231 s each on 8 vCPUs (AMD EPYC, Intel Xeon).", "r²SCAN+rVV10 points of a first look at a cluster (first steps chosen on PET-OMat-S v1.0.0, corrected to them), in the DFT code, 5 runs (110 atoms): 268 to 571 s each on 8 vCPUs (AMD EPYC, Intel Xeon).", "r²SCAN+rVV10 points that relax a cluster, in the DFT code, 2 runs (110 atoms): 1,973 to 2,194 s each on 8 vCPUs (Intel Xeon).", "r²SCAN+rVV10 points that relax a cluster (first steps chosen on PET-MAD-S v1.6.0, corrected to them), in the DFT code (110 atoms): 375 s on 8 vCPUs (AMD EPYC).", "r²SCAN+rVV10 points that relax a cluster, with the search for lower states, in the DFT code, 2 runs (110 atoms): 741 to 7,370 s each on 16 vCPUs (AMD EPYC, Intel Xeon).", "r²SCAN+rVV10 points that relax a cluster, with the search for lower states (first steps chosen on PET-MAD-S v1.6.0, corrected to them), in the DFT code (110 atoms): 542 s on 16 vCPUs (AMD EPYC).", "PBEsol points that relax a cluster, with the search for lower states, in the DFT code, 2 runs (110 atoms): 1,007 to 1,048 s each on 16 vCPUs (AMD EPYC, Intel Xeon).", "rev-vdW-DF2 points that relax a cluster, with the search for lower states, in the DFT code, 3 runs (110 atoms): 1,364 to 3,202 s each on 16 vCPUs (Intel Xeon).", "HSE06+D3(BJ) single point of a cluster on its slab, with the search for lower states, in the DFT code, 2 runs (110 atoms): 4,225 to 9,850 s each on 32 vCPUs (AMD EPYC, Intel Xeon).", "r²SCAN+rVV10 single points of a cluster lifted off its slab, with the search for lower states, in the DFT code, 2 runs (6 atoms): 1,155 to 1,287 s each on 8 vCPUs (AMD EPYC 9755)."]}